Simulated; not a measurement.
{"formula": "Mn6AlGe", "space_group": "P4/mmm", "property": "magnetocrystalline anisotropy and orbital moments", "method": {"name": "r²SCAN with spin–orbit coupling, in the projected form, by second variation, summed by tetrahedra", "program": "dft", "known_error": "On 20 ferromagnetic metals in our tests, given their measured structures and orders, it had the measured easy direction for 16 and the anisotropy constant within a factor of two for 10, but another order can reverse its sign. r²SCAN has no unique form for spins that can tilt. On 60 random magnets with small cells, in the DFT code but with smearing, older PAW data and coarser k-meshes, the spin–orbit part in its multicollinear form, which we trust less, differed from the projected form's by a median of 21%, and had the other sign for 6. In the projected form, second variation came within 10% of self-consistent runs for 56 of the 58 of those that had both."}, "notes": ["The anisotropy is for 0 K, and includes the dipolar energy. We haven't tested the orbital moments against measurements.", "The remaining notes are on the crystal's structure and ground state.", "r²SCAN can give a metal moments that are too large, or that the real one lacks, and can choose the wrong order.", "r²SCAN's large moments on Mn made several metals' volumes over 5% too large in our tests."], "caution": "The crystal's structure or ground state is in some doubt; see the notes after the results.", "values": {"anisotropy_constant_MJ_per_m3": -0.59, "anisotropy_energy_meV_per_magnetic_atom": -0.067, "easy_plane_at_right_angles_to": "c", "direction_is_clear_of_the_k_point_error": true, "orbital_moments_μB": {"spins along c": {"Mn1": 0.006, "Mn2": 0.008, "Mn3": 0.009, "Al": -0.002}, "spins along a": {"Mn1": 0.015, "Mn2": 0.008, "Mn3": 0.012, "Al": 0.001}}}, "structure": {"cell": {"a": 3.748, "c": 7.735}, "sites": [["Mn", "1a", 0, 0, 0], ["Mn", "1b", 0, 0, 0.5], ["Mn", "4i", 0, 0.5, 0.2509], ["Al", "1c", 0.5, 0.5, 0], ["Ge", "1d", 0.5, 0.5, 0.5]], "relaxed_in": "r²SCAN", "starting_structure": "a guess, made by putting other elements into another crystal's structure, and relaxing or resizing it with learned potentials"}, "ground_state": {"method": "r²SCAN", "program": "dft", "energy_above_hull_meV_per_atom": 27, "magnetic_order": "ferrimagnetic"}, "notes_on_the_results": {"notes": ["In the calculated order, spins are opposed in all of the Mn3–Mn3 pairs at 2.65 Å and in half of the Mn2–Mn3 pairs at 2.69 Å. An element's sites are numbered as they come in the structure. The real crystal's pattern can be another.", "Spin–orbit coupling is added to the collinear state by second variation. In r²SCAN the spin moments within atomic spheres are Mn1 −2.72, Mn2 2.85, Mn3 ±3.47, Al 0.06, Ge −0.05 μB.", "The spins lie in the plane at right angles to c. Along c they cost 0.067 meV per magnetic atom more, so K = −0.59 MJ/m³, to within about 0.01 from the k-points and how they are summed. The order has less symmetry than the crystal, and these directions are for one of its domains.", "In meV per magnetic atom, the energy along a less that along c is made of −0.098 from spin–orbit coupling in second variation with smearing, +0.000 from removing the smearing and +0.031 from the dipolar fields between the atoms (without a sample's shape). Half the change in each element's spin–orbit energy is Mn −0.102, Al −0.001, Ge +0.007. That splits what two elements cause together equally between them, and would add up to the first part if second order were exact.", "Orbital moments are means over a site's atoms, projected on orthogonalised (Löwdin) atomic orbitals, in second variation, and positive where parallel to the atom's spin.", "The dipolar part is summed over the spin density of the run without spin–orbit coupling. It leaves out each atom's field on itself, taking an atom to be all the points that lie nearest to it. With touching spheres as the atoms, it would be +0.030 meV per magnetic atom, in place of +0.031.", "In its projected form, r²SCAN sees the spin density only along the direction that is being tested, so a tilt of the spins away from that direction has no exchange field.", "The finest k-mesh has 3,920 points. The directions' energies are summed on it by tetrahedra, which have no smearing but converge more slowly with the k-mesh. The density, the spin and orbital moments and the elements' shares have a Gaussian smearing of 0.1 eV. The PAW data and the cutoff, of 528 eV, are the defaults of the DFT code.", "The remaining notes are on the crystal's structure and ground state.", "In its magnetic order, a distortion shifts atoms by up to 0.02 Å, which is averaged out in the structure that is given."]}, "run_times": {"this_property": ["r²SCAN single point (8 atoms, 490 k-points, spin-polarised): 23 s on 4 vCPUs (Intel Xeon).", "NumPy and SciPy, dipolar sum over the spin density: 4 s on 4 vCPUs (Intel Xeon).", "r²SCAN single point with force-theorem magnetic anisotropy, continued from the converged state (8 atoms, 490 k-points, 3,920-point k-mesh for the non-self-consistent bands, spin-polarised): 4.5 min on 4 vCPUs (Intel Xeon).", "Together these used 20 vCPU-minutes."]}}